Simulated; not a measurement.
{"series": "Adsorption of HCl on fluorinated SiO₂", "what_changes": "its form and face", "about": "These values are gathered from the members' own records, and the series may have further members that aren't given here. A pair of members is compared in the methods that have both. The methods disagree on it if two put it in opposite orders, each by more than any stated margin, and it's otherwise too close to tell if one is within that margin. Signs are counted likewise. A percentage is null where the mean size is within the margin. Agreement between methods doesn't show that they're right.", "quantities": [{"quantity": "adsorption energy, in eV", "methods_and_checks": ["Plane-wave PAW DFT, with one adsorbate in a periodic slab's cell. A learned potential proposed the poses, r²SCAN+rVV10 relaxed the best, and the other functionals took its lowest structure, which they relaxed again on metals and left as it was elsewhere, so another form may be lower in them. Each value is for the lowest structure found in which the adsorbate stays whole, counted from the clean slab and the free adsorbate, and is negative for binding. A member that reacted in every start, or in effect in its lowest structure, is missing. Reactions weren't searched for and no barrier was calculated, so a member with no remark on a lower product may be only metastable too. Members can also differ in their cell, as each one's coverage shows, and unlike surfaces in their slab's thickness and in how fully they're ended."], "members": [{"member": "α-quartz SiO₂(0001) with 9.7 F per nm²", "note": "0.7 per nm²; hydrogen-bonded; its class is unchecked against measurements", "r²SCAN+rVV10": -0.22, "rev-vdW-DF2": -0.16, "RPBE-D3": -0.16, "HSE06-D3": -0.2, "ωB97M-V": -0.2}, {"member": "α-cristobalite SiO₂(101) with 4.9 F per nm²", "note": "0.6 per nm²; no bond to the surface; its class is unchecked against measurements", "r²SCAN+rVV10": -0.23, "rev-vdW-DF2": -0.19, "RPBE-D3": -0.2, "HSE06-D3": -0.22, "ωB97M-V": -0.22}, {"member": "amorphous SiO₂ with 4.1 F per nm²", "note": "0.7 per nm²; hydrogen-bonded, reaching below the outermost atoms; counted from a metastable form of the clean slab; its class is unchecked against measurements", "r²SCAN+rVV10": -0.28, "rev-vdW-DF2": -0.26, "RPBE-D3": -0.26, "HSE06-D3": -0.31, "ωB97M-V": -0.28}], "agreement": {"margin": 0.05, "all methods": {"on_each_member's_sign": {"agree": 3, "disagree": 0}, "on_each_pair's_order": {"agree": 1, "disagree": 0, "too_close_to_tell": 2}}, "rev-vdW-DF2 against r²SCAN+rVV10": {"on_each_member's_sign": {"agree": 3, "disagree": 0}, "on_each_pair's_order": {"agree": 1, "disagree": 0, "too_close_to_tell": 2}, "mean_difference": 0.04, "mean_absolute_difference_as_percent_of_the_mean_size": 16.4, "mean_absolute_difference_in_changes_between_members_as_percent_of_their_mean_size": null}, "RPBE-D3 against r²SCAN+rVV10": {"on_each_member's_sign": {"agree": 3, "disagree": 0}, "on_each_pair's_order": {"agree": 1, "disagree": 0, "too_close_to_tell": 2}, "mean_difference": 0.0367, "mean_absolute_difference_as_percent_of_the_mean_size": 15.1, "mean_absolute_difference_in_changes_between_members_as_percent_of_their_mean_size": null}, "HSE06-D3 against r²SCAN+rVV10": {"on_each_member's_sign": {"agree": 3, "disagree": 0}, "on_each_pair's_order": {"agree": 1, "disagree": 0, "too_close_to_tell": 2}, "mean_difference": 0.0, "mean_absolute_difference_as_percent_of_the_mean_size": 8.2, "mean_absolute_difference_in_changes_between_members_as_percent_of_their_mean_size": null}, "ωB97M-V against r²SCAN+rVV10": {"on_each_member's_sign": {"agree": 3, "disagree": 0}, "on_each_pair's_order": {"agree": 1, "disagree": 0, "too_close_to_tell": 2}, "mean_difference": 0.01, "mean_absolute_difference_as_percent_of_the_mean_size": 4.1, "mean_absolute_difference_in_changes_between_members_as_percent_of_their_mean_size": null}}}]}